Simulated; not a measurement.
{"property": "migration barrier, by several methods", "host": "InP", "host_structure": "zinc-blende", "defect": "interstitial O", "charge": 0, "unpaired_electrons": 0, "definition": "The highest point of the lowest path that was found on which the guest can travel without end in at least one direction, counted from the defect's lowest form (a form is a relaxed local minimum), at a fixed charge and spin. As for diffusion in equilibrium, the path needn't pass through that form, though a guest that starts there has to get out of it first. The guest may take a host atom's site while that atom stays beside it (within 3.3 Å for the lowest form, unless the path has a lower one, and about 4.7 Å on the way, or 0.3 Å more in the larger cell). It leaves out the energy to form the defect, and any trapping at others. That path is r²SCAN's, for travel in all three dimensions. A rough first look in r²SCAN tried the charges +2, 0 and −2, and set aside +2, for which it had no lowest form that held its carriers. This one was taken as the lowest of the rest over part of the gap. It needn't be the stable one at a given Fermi level.", "in_every_method": "The structures are r²SCAN's, in fixed supercells on the host's r²SCAN lattice, and the other methods' values are at those. A method shares the doubts of those that it builds on. There is no zero-point, thermal or spin–orbit term, and the two functionals have no added dispersion term. The values are for supercells with no spin polarisation, and a state with opposite moments on two parts of the defect can be lower.", "check_against_measurements": "The measured barriers were of guests and vacancies, mostly in silicon, all under 2.1 eV, and none of a halogen. RPA+ and CCSD(T) came no nearer than r²SCAN. The search can miss a lower form or path, which no later method would mend, and a measured barrier can include trapping or be along a harder direction.", "methods": [{"method": "r²SCAN", "program": "dft", "how": "Plane-wave PAW DFT, on the host's r²SCAN lattice, with the supercell fixed and all atoms free. Forms were relaxed from many starts and joined by climbing-image elastic bands, in r²SCAN at 420 eV, in 64 sites with 2×2×2 k-points. The search then went on from its low forms and hops in 216 sites with one mean-value k-point. In all it took 67 relaxations and 46 bands in r²SCAN. r²SCAN's barrier is from single points on the deciding structures, at 520 eV with 2×2×2 k-points. Those runs were made earlier, and aren't among the times below.", "known_error": "It missed 20 measured barriers in covalent semiconductors by 0.11 eV on average (at worst 0.75 too low).", "barrier_eV": 2.27}, {"method": "HSE06", "program": "dft", "how": "r²SCAN's value, plus the change from r²SCAN to HSE06 in self-consistent single points, in 64 sites at 520 eV with 2×2×2 k-points.", "known_error": "It missed 20 measured barriers in covalent semiconductors by 0.14 eV on average (at worst 0.76 too low).", "barrier_eV": 2.48}, {"method": "RPA+ on r²SCAN's orbitals", "program": "dft", "how": "r²SCAN's value, plus the change from r²SCAN to exact exchange with random-phase correlation and a local short-range correction, evaluated once on r²SCAN's orbitals. That is for the whole cell of 64 sites at 500 eV, without the cores' correlation, at the one k-point (½, ½, 0).", "known_error": "It missed 19 measured barriers in covalent semiconductors by 0.11 eV on average (at worst 0.78 too low). Another k-point moved its change by up to 0.24 eV in a test with a small gap, and by 0.03 or less in four others.", "barrier_eV": 2.25, "each_run_with_its_scf": ["52.0 minutes on 32 vCPUs, with 20 GiB", "47.5 minutes on 32 vCPUs, with 20 GiB"]}, {"method": "RPA+ on HSE06's orbitals", "program": "dft", "how": "HSE06's value, plus the change from HSE06 to exact exchange with random-phase correlation and a local short-range correction, evaluated once on HSE06's orbitals. That is for the whole cell of 64 sites at 500 eV, without the cores' correlation, at the one k-point (½, ½, 0).", "known_error": "It missed 20 measured barriers in covalent semiconductors by 0.11 eV on average (at worst 0.77 too low). Other k-points moved its change by up to 0.05 eV in five hops in Si and Ge.", "barrier_eV": 2.29, "each_run_with_its_scf": ["62.8 minutes on 32 vCPUs, with 27 GiB", "66.3 minutes on 32 vCPUs, with 27 GiB"]}, {"method": "CCSD(T) embedded in RPA+", "program": "dft", "how": "The value in RPA+ on HSE06's orbitals, plus the change when coupled cluster with singles, doubles and perturbative triples replaces it for 42 electrons on and around 1 O, 2 P and 2 In, in the same cell and at the same k-point. It keeps about 8 to 11 virtual natural orbitals for each occupied one, with an MP2 correction for more. The rest of the crystal stays in RPA+.", "known_error": "It missed 20 measured barriers in covalent semiconductors by 0.11 eV on average (at worst 0.73 too low). A larger region or more virtual orbitals moved it by up to 0.03 eV in five simple closed-shell hops.", "doubts": ["Some of these results are doubtful; see the notes after them."], "barrier_eV": 2.31, "each_run_with_its_scf_and_rpa": ["117.7 minutes on 32 vCPUs, with 38 GiB", "47.1 minutes on 32 vCPUs, with 40 GiB"], "notes_on_the_results": {"doubts": ["The region's orbitals weren't clearly set apart from the rest in both structures, so the two regions may not be alike."]}}], "warnings_in_those_runs": {"correlation_precision": "With these settings, the correlated method runs partly below double precision."}, "structures": {"about": "r²SCAN's places in the smaller cell, in Å, of the atoms near the change, at the minimum and then at the saddle, where like atoms are paired by nearness. The saddle needn't lie beside the minimum, so the arrows needn't show a single hop, and an atom's periodic image may be nearer to the guest than the place that is shown. A star marks CCSD(T)'s region.", "unit_cell_ang": [[5.907, 0.0, 0.0], [0.0, 5.907, 0.0], [0.0, 0.0, 5.907]], "supercell_ang": [[0.0, 0.0, 11.814], [11.814, 0.0, 0.0], [0.0, 11.814, 0.0]], "atoms": ["O* 0.00 0.00 0.00 → 1.06 -0.29 0.36", "P* -0.66 1.29 0.63 → -0.39 1.17 0.46", "In* 1.37 -0.61 -1.40 → 1.07 -0.29 -1.67", "P* 2.67 -1.87 0.36 → 2.53 -1.74 0.46", "In* -2.08 -0.23 2.04 → -1.90 -0.26 1.87"]}, "run_times": ["r²SCAN single point, in the DFT code, 2 runs (65 atoms): 26 to 32 s each on 16 vCPUs (AMD EPYC).", "HSE06 single point, in the DFT code, 2 runs (65 atoms): 143 to 163 s each on 16 vCPUs (AMD EPYC).", "RPA+ single point, in the DFT code, 4 runs (65 atoms): 2,855 to 3,980 s each on 32 vCPUs (Intel Xeon).", "CCSD(T) within RPA+ single point, in the DFT code (65 atoms): 7,064 s on 32 vCPUs (Intel Xeon).", "CCSD(T) within RPA+ single point on HSE06's orbitals, in the DFT code (65 atoms): 2,826 s on 32 vCPUs (AMD EPYC)."]}